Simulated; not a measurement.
{"formula": "SrBi3CuS6", "space_group": "Pmc2_1", "property": "elastic stiffness", "method": {"name": "r²SCAN, from the stresses under strains of about 1% with the atoms relaxed, at 0 K", "program": "dft", "known_error": "In our tests of r²SCAN on semiconductors and insulators without moments, the bulk modulus was typically 6% from the measured one (167 crystals), and the shear modulus 4%, mostly too high (57)."}, "notes": ["The constants are the independent ones, in Voigt's notation, with x along a and y in the plane of a and b.", "The first three moduli are a polycrystal's, as Hill's means of Reuss's and Voigt's bounds, and they give the sound speeds and the Debye temperature. The hydrostatic bulk modulus is a single crystal's, in the limit of zero pressure. The minimum conductivity is Cahill's estimate of what vibrations alone would carry in the same solid fully disordered, at high temperature, and isn't the crystal's.", "An elastically stable crystal can still have unstable vibrations.", "The values leave out spin–orbit coupling.", "The remaining notes are on the crystal's structure and ground state.", "The ground state's two gaps alone don't show whether spin–orbit coupling has inverted the bands.", "r²SCAN puts Cu's and Ag's filled d levels too high, so such a compound's gap is typically 0.6 to 1.1 eV too narrow, and can close.", "With spin–orbit coupling a gap in r²SCAN is usually too narrow, unless the bands are inverted, so it needn't be nearer the real one than the gap without."], "values": {"bulk_modulus_GPa": 40.9, "shear_modulus_GPa": 21.9, "young_modulus_GPa": 55.8, "poisson_ratio": 0.27, "elastically_stable": true, "elastic_constants_GPa": {"C11": 104, "C12": 31.3, "C13": 23.7, "C22": 68.3, "C23": 27.5, "C33": 48.8, "C44": 25.0, "C55": 15.2, "C66": 29.6}, "density_g_per_cm3": 6.11, "hydrostatic_bulk_modulus_GPa": 39.0, "bulk_modulus_bounds_GPa": [39.0, 42.9], "shear_modulus_bounds_GPa": [20.7, 23.2], "universal_anisotropy_index": 0.7, "bulk_over_shear_modulus": 1.86, "young_moduli_along_x_y_z_GPa": [86.1, 49.3, 36.3], "linear_compressibilities_along_x_y_z_per_TPa": [4.25, 6.82, 14.6], "longitudinal_sound_speed_km_per_s": 3.39, "transverse_sound_speed_km_per_s": 1.89, "mean_sound_speed_km_per_s": 2.11, "debye_temperature_K": 218, "minimum_lattice_thermal_conductivity_W_per_m_K": 0.48}, "structure": {"cell": {"a": 4.016, "b": 11.135, "c": 11.792}, "sites": [["Sr", "2a", 0, 0.2476, 0], ["Bi", "2a", 0, 0.0758, 0.2981], ["Bi", "2b", 0.5, 0.2147, 0.6665], ["Bi", "2b", 0.5, 0.4356, 0.3346], ["Cu", "2a", 0, 0.4626, 0.5873], ["S", "2a", 0, 0.0534, 0.6059], ["S", "2a", 0, 0.3112, 0.4352], ["S", "2a", 0, 0.3741, 0.7634], ["S", "2b", 0.5, 0.1068, 0.8624], ["S", "2b", 0.5, 0.2014, 0.1964], ["S", "2b", 0.5, 0.4474, 0.031]], "relaxed_in": "r²SCAN", "starting_structure": "a guess, made by putting other elements into another crystal's structure, and relaxing or resizing it with learned potentials"}, "ground_state": {"method": "r²SCAN", "program": "dft", "energy_above_hull_meV_per_atom": 2, "magnetic_order": "none"}, "run_times": {"this_property": ["r²SCAN relaxation in a fixed cell for the elastic constants, 7 runs (22 atoms, 108 k-points): from 30 s (4 steps) to 2.3 min (9 steps) on 16 vCPUs (AMD EPYC), summing to 12 min.", "r²SCAN single point for the elastic constants (22 atoms, 108 k-points): 21 s on 16 vCPUs (AMD EPYC).", "Together these used 3.4 vCPU-hours."]}}